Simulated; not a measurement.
{"material": "P6/mmm AlB₂(10-11) on Fd-3m ZnGa₂O₄(110)", "family": "metals on semiconductors and insulators", "design": {"substrate": "ZnGa2O4", "film": "AlB2", "fit": 1}, "method": "One abrupt interface between two stoichiometric slabs in vacuum, at 0 K, with the film strained to the substrate. Indices are on the axes of each space group's standard setting. Each crystal was relaxed beforehand in r²SCAN+rVV10 in VASP. The learned potential PET-MAD ranked its faces and endings, and with D3 chose the arrangement, and but for magnetic metals and some other magnets set the film's thinning and inner displacements and each slab's far face, which DFT holds as they are. r²SCAN+rVV10 in our DFT code (PAW, 480 eV, dipole correction) relaxed up to 6 Å on each side of the interface, and the same atoms of each slab alone, for up to three pairs of endings. The values are those of the pair with the highest work of separation less the cost of its two cuts, which is the potential's less what the bare slabs gain in DFT. Band edges are those of the unstrained bulk crystals in HSE06, plus any spin–orbit shift from r²SCAN in VASP, lined up by the atoms' potentials in each slab's middle, and followed to the interface along any field there.", "check_against_measurements": {"summary": "The barriers were compared with published measurements on 249 pairs, whatever face was measured and with a pair's two barriers related by its measured gap, and were 0.45 eV off for electrons and 0.53 for holes (root mean square), with the largest misses on wide gaps. Their differences between two substrates under one metal beat predicting none, though for electrons only narrowly without the gaps of over 5 eV, but those between two metals on one substrate didn't: they were 0.44 eV off against 0.38, though 70% of those measured at 0.2 eV or more had the right sign. The works were compared with those of 62 pairs, mostly from liquid drops on ceramics or glass and then raised by 28% (the median by which the solid metals' calculated surface energies exceed their liquids' measured surface tensions), and were 0.76 J/m² too high on average, most of all on nitrides, SiC and diamond, and their differences were worse than predicting none (1.04 against 0.54 J/m²). The dipole is unchecked. Where two metals' barriers were calculated to differ by 0.65 eV or more, the measured difference was typically a third of that, so a ranking of metals is the calculation's, and may not hold in real contacts. The 25 electron barriers that were calculated at 0.6 eV or less, with 1.5 eV or more for holes, were 0.5 eV too low on average. About a fifth of the library was added after this comparison: most of its magnets, ordered alloys and semimetals, every crystal of over 24 atoms, and those with Pr, Nd or a noble gas. Eleven electron barriers with those metals, seven of them Cr's, were then 0.77 eV off, or 0.43 without Cr on BN, which was 2.2 eV too low. Three more were stopped unfinished.", "properties": {"electron barrier": {"bar": "missed, with an error in a change of substrate of 0.63 eV, against a bar of 0.40 and 1.31 for predicting no change", "least_change_taken_as_resolved": "0.65 eV"}, "hole barrier": {"bar": "missed, with an error in a change of substrate of 0.80 eV, against a bar of 0.40 and 1.71 for predicting no change", "least_change_taken_as_resolved": "0.8 eV"}}, "failed": {"a barrier's change between two metals on one substrate": "an error of 0.44 eV, against a bar of 0.40 and 0.38 for predicting no change", "work of separation": "an error in a change of 1.04 J/m², against a bar of 0.45 and 0.54 for predicting no change"}}, "known_limit": "Against measurements of liquid metals on crystals with a gap, this method's works of separation did worse than predicting no change. They are those of ideal, clean faces, and can be many times the measured ones, above all on diamond, SiC and nitrides. Our DFT code often warns that a k-mesh, which is shifted off Γ, lacks the crystal's symmetry. For 107 bulk crystals with that warning, the HSE06 gaps were within 0.1 eV of VASP's. Its effect on the slabs is untested.", "warnings": ["Nothing tests how far the two crystals would react in time, or whether this interface could be grown. Other faces, endings or oxygen contents can give very different values."], "caution": "Some of these results are doubtful; see the notes after them.", "substrate": {"formula": "ZnGa2O4", "space_group": "Fd-3m", "lattice_lengths_A": [8.322, 8.322, 8.322], "face": "(110)", "cells_in_the_ending": 1, "outer_planes_before_relaxing": "GaO₂, Zn₂Ga₂O₄ at 1.6 Å, Ga₂O₄ at 3.1 Å (the cut goes through a plane of Ga₂O₄, and leaves it partly filled, with GaO₂)", "on_the_relaxed_bare_face": "each element's outermost atom lies at a depth of 0.0 Å for O, 0.4 Å for Ga and 1.4 Å for Zn", "hse06_gap_eV": 4.42, "r2scan_rvv10_gap_without_spin_orbit_coupling_eV": 3.2, "spin_orbit_coupling_included": true, "bare_ionisation_energy_eV": 8.66, "bare_electron_affinity_eV": 4.24}, "film": {"formula": "AlB2", "space_group": "P6/mmm", "lattice_lengths_A": [2.988, 2.988, 3.265], "face": "(10-11)", "cells_in_the_ending": 1, "outer_planes_before_relaxing": "B, Al at 0.3 Å, B at 0.7 Å, B at 2.0 Å", "on_the_relaxed_bare_face": "each element's outermost atom lies at a depth of 0.0 Å for B and 0.0 Å for Al", "note": "The lattice lengths are the unstrained crystal's, and the bare levels the strained film's.", "bare_work_function_eV": 4.53}, "fit": "4 cells of AlB₂(10-11) on 1 of ZnGa₂O₄(110), with [1-210] along [1-10], in 49.0 Å² and 170 atoms; the film is strained by −0.1% and −1.5% in the plane and +0.5% along its normal", "values": {"electron_barrier_eV": 0.75, "hole_barrier_eV": 3.67, "work_of_separation_J_per_m2": 1.85, "shortest_distance_across_A": 1.77, "interface_dipole_eV": -0.45}, "standard_errors": {}, "definitions": {"electron_barrier_eV": "The substrate's conduction edge less the Fermi level.", "hole_barrier_eV": "The Fermi level less the substrate's valence edge.", "work_of_separation_J_per_m2": "The energy to part the interface into two relaxed slabs, with the film still strained.", "shortest_distance_across_A": "The shortest distance between an atom of the substrate and one of the film.", "interface_dipole_eV": "How far joining raises the film's levels against the substrate's, from where a common vacuum level puts them."}, "search": ["the learned potential PET-MAD, with D3's dispersion, relaxed 32 placings, and has a work of separation of 2.06 J/m² for this one", "ZnGa₂O₄ ends, before relaxing and in one cell of its face, in GaO₂, Zn₂Ga₂O₄ at 1.6 Å, Ga₂O₄ at 3.1 Å (the cut goes through a plane of Ga₂O₄, and leaves it partly filled, with GaO₂)", "AlB₂ ends, before relaxing and in one cell of its face, in B, Al at 0.3 Å, B at 0.7 Å, B at 2.0 Å"], "other_endings": [], "bonding": "shortest distance across 1.77 Å (Al–O, the film's atom first); contacts within 1.17 times their covalent radii and 0.7 Å of both atoms' shortest: Al–O 4.1 per nm² at 1.77–1.79 Å, B–Ga 2.0 per nm² at 2.04 Å", "structure": {"cell_A": [[5.885, 0.0, 0.0], [0.0, 8.322, 0.0], [0.0, 0.0, 48.0]], "symbols": "O Ga O Zn Zn Ga Ga O O O O O O Ga Ga O O Zn Zn Ga Ga O O O O O O Ga Ga O O Zn Zn Ga Ga O O O O O O Ga Ga O O Zn Zn Ga Ga O O O O O O Ga Ga O O Zn Zn Ga Ga O O O O O O Ga Ga O O Zn Zn Ga Ga O O O O O O Ga Ga O O Zn Zn Ga Ga O O O O O Ga O B Al B B Al B B Al B B Al B B Al B B Al B B Al B B Al B B Al B B Al B B Al B B Al B B Al B B Al B B Al B B Al B B Al B B Al B B Al B B Al B B Al B B Al B B Al B B Al B", "substrate_atoms": 98, "positions_from_the_learned_potential_A": [[2.95, 4.87, 7.41], [2.95, 3.18, 7.83], [2.94, 1.29, 7.79], [2.94, 6.18, 8.8], [5.88, 3.94, 9.42], [1.6, 0.92, 9.19], [4.28, 0.91, 9.19], [4.34, 2.92, 9.16], [4.46, 7.41, 9.11], [1.55, 2.93, 9.16], [1.43, 7.41, 9.11], [2.94, 1.16, 10.56], [0.0, 0.96, 10.3], [0.0, 7.22, 10.37], [2.94, 3.12, 10.64], [2.94, 5.07, 10.67], [0.0, 5.3, 10.69], [5.88, 2.03, 12.01], [2.94, 8.23, 12.08], [4.4, 5.24, 12.03], [1.49, 5.24, 12.03], [1.31, 7.18, 12.01], [1.58, 3.22, 12.04], [4.57, 7.18, 12.01], [4.31, 3.22, 12.04], [0.0, 5.3, 13.35], [2.94, 5.11, 13.35], [2.94, 3.12, 13.49], [0.0, 7.28, 13.49], [0.0, 0.95, 13.62], [2.94, 1.14, 13.62], [2.94, 6.24, 14.96], [0.0, 4.16, 14.96], [1.47, 1.04, 14.96], [4.41, 1.04, 14.96], [4.28, 3.03, 14.96], [4.55, 7.38, 14.96], [1.61, 3.03, 14.96], [1.34, 7.38, 14.96], [2.94, 1.14, 16.3], [0.0, 0.95, 16.3], [0.0, 7.28, 16.43], [2.94, 3.12, 16.43], [2.94, 5.11, 16.57], [0.0, 5.3, 16.57], [0.0, 2.08, 17.9], [2.94, 0.0, 17.9], [4.41, 5.2, 17.9], [1.47, 5.2, 17.9], [1.34, 7.19, 17.9], [1.61, 3.22, 17.9], [4.55, 7.19, 17.9], [4.28, 3.22, 17.9], [0.0, 5.3, 19.24], [2.94, 5.11, 19.24], [2.94, 3.12, 19.37], [0.0, 7.28, 19.37], [0.0, 0.95, 19.51], [2.94, 1.14, 19.51], [2.94, 6.24, 20.84], [0.0, 4.16, 20.84], [1.47, 1.04, 20.84], [4.41, 1.04, 20.84], [4.28, 3.03, 20.84], [4.55, 7.38, 20.84], [1.61, 3.03, 20.84], [1.34, 7.38, 20.84], [2.94, 1.14, 22.18], [0.0, 0.95, 22.18], [0.0, 7.28, 22.32], [2.94, 3.12, 22.32], [2.94, 5.11, 22.45], [0.0, 5.3, 22.45], [5.88, 2.09, 23.75], [2.95, 8.23, 23.68], [4.42, 5.21, 23.77], [1.47, 5.21, 23.77], [1.32, 7.17, 23.8], [1.58, 3.23, 23.77], [4.58, 7.18, 23.82], [4.28, 3.22, 23.78], [5.88, 5.25, 25.17], [2.96, 5.09, 25.14], [2.9, 3.15, 25.18], [0.05, 7.18, 25.37], [0.06, 1.02, 25.46], [2.91, 1.18, 25.23], [3.09, 6.3, 26.73], [5.73, 4.15, 26.77], [1.58, 0.9, 26.56], [4.33, 0.96, 26.5], [4.28, 2.85, 26.69], [4.59, 7.5, 26.68], [1.57, 3.1, 26.74], [1.47, 7.36, 26.64], [2.87, 1.09, 27.95], [2.96, 3.33, 28.02], [4.08, 5.03, 27.97], [2.82, 2.7, 40.59], [1.35, 1.04, 40.45], [1.35, 3.31, 40.07], [1.35, 4.4, 38.69], [2.82, 2.62, 38.36], [1.35, 0.79, 38.04], [1.35, 1.89, 36.7], [1.35, 4.24, 36.35], [2.82, 2.43, 36.01], [2.82, 3.5, 34.66], [1.35, 1.69, 34.33], [1.35, 4.04, 33.97], [2.82, 0.99, 32.67], [2.83, 3.32, 32.27], [1.35, 1.52, 32.0], [1.34, 2.56, 30.62], [2.81, 0.67, 29.67], [2.8, 3.17, 30.05], [4.29, 6.86, 40.59], [2.82, 5.2, 40.45], [2.82, 7.47, 40.07], [2.83, 0.23, 38.69], [4.29, 6.78, 38.36], [2.82, 4.95, 38.04], [2.82, 6.05, 36.7], [2.82, 0.08, 36.35], [4.29, 6.59, 36.01], [4.29, 7.66, 34.66], [2.82, 5.84, 34.33], [2.82, 8.2, 33.98], [4.29, 5.14, 32.66], [4.28, 7.48, 32.31], [2.84, 5.67, 31.96], [2.83, 6.78, 30.57], [4.37, 5.07, 29.73], [4.3, 7.44, 30.11], [5.76, 2.7, 40.59], [4.29, 1.04, 40.45], [4.29, 3.31, 40.07], [4.3, 4.4, 38.69], [5.76, 2.62, 38.36], [4.3, 0.79, 38.04], [4.3, 1.89, 36.7], [4.29, 4.24, 36.35], [5.77, 2.43, 36.01], [5.77, 3.5, 34.66], [4.28, 1.69, 34.33], [4.29, 4.05, 33.99], [5.76, 0.99, 32.66], [5.75, 3.32, 32.31], [4.28, 1.55, 32.0], [4.3, 2.63, 30.61], [5.76, 0.74, 30.28], [5.77, 3.23, 30.08], [1.35, 6.86, 40.59], [5.76, 5.2, 40.45], [5.76, 7.47, 40.07], [5.77, 0.23, 38.69], [1.35, 6.78, 38.36], [5.77, 4.95, 38.04], [5.77, 6.05, 36.7], [5.77, 0.08, 36.35], [1.35, 6.59, 36.01], [1.35, 7.66, 34.66], [5.76, 5.85, 34.33], [5.76, 8.19, 33.97], [1.36, 5.14, 32.63], [1.37, 7.47, 32.31], [5.76, 5.67, 31.98], [5.76, 6.75, 30.6], [1.33, 4.9, 30.29], [1.34, 7.39, 30.08]], "relaxed_positions_A": [[2.95, 4.87, 7.41], [2.95, 3.18, 7.83], [2.94, 1.29, 7.79], [2.94, 6.18, 8.8], [5.88, 3.94, 9.42], [1.6, 0.92, 9.19], [4.28, 0.91, 9.19], [4.34, 2.92, 9.16], [4.46, 7.41, 9.11], [1.55, 2.93, 9.16], [1.43, 7.41, 9.11], [2.94, 1.16, 10.56], [0.0, 0.96, 10.3], [0.0, 7.22, 10.37], [2.94, 3.12, 10.64], [2.94, 5.07, 10.67], [0.0, 5.3, 10.69], [5.88, 2.03, 12.01], [2.94, 8.23, 12.08], [4.4, 5.24, 12.03], [1.49, 5.24, 12.03], [1.31, 7.18, 12.01], [1.58, 3.22, 12.04], [4.57, 7.18, 12.01], [4.31, 3.22, 12.04], [0.0, 5.3, 13.35], [2.94, 5.11, 13.35], [2.94, 3.12, 13.49], [0.0, 7.28, 13.49], [0.0, 0.95, 13.62], [2.94, 1.14, 13.62], [2.94, 6.24, 14.96], [0.0, 4.16, 14.96], [1.47, 1.04, 14.96], [4.41, 1.04, 14.96], [4.28, 3.03, 14.96], [4.55, 7.38, 14.96], [1.61, 3.03, 14.96], [1.34, 7.38, 14.96], [2.94, 1.14, 16.3], [0.0, 0.95, 16.3], [0.0, 7.28, 16.43], [2.94, 3.12, 16.43], [2.94, 5.11, 16.57], [0.0, 5.3, 16.57], [0.0, 2.08, 17.9], [2.94, 0.0, 17.9], [4.41, 5.2, 17.9], [1.47, 5.2, 17.9], [1.34, 7.19, 17.9], [1.61, 3.22, 17.9], [4.55, 7.19, 17.9], [4.28, 3.22, 17.9], [0.0, 5.3, 19.24], [2.94, 5.11, 19.24], [2.94, 3.12, 19.37], [0.0, 7.28, 19.37], [0.0, 0.95, 19.51], [2.94, 1.14, 19.51], [2.94, 6.24, 20.84], [0.0, 4.16, 20.84], [1.47, 1.04, 20.84], [4.41, 1.04, 20.84], [4.28, 3.03, 20.84], [4.55, 7.38, 20.84], [1.61, 3.03, 20.84], [1.34, 7.38, 20.84], [2.94, 1.14, 22.18], [0.0, 0.95, 22.18], [0.0, 7.28, 22.32], [2.94, 3.12, 22.32], [2.94, 5.11, 22.45], [0.0, 5.3, 22.45], [5.88, 2.09, 23.77], [2.95, 8.24, 23.71], [4.42, 5.21, 23.78], [1.47, 5.21, 23.79], [1.32, 7.17, 23.78], [1.59, 3.23, 23.76], [4.58, 7.18, 23.79], [4.28, 3.22, 23.77], [5.88, 5.25, 25.15], [2.95, 5.1, 25.12], [2.91, 3.15, 25.2], [0.05, 7.19, 25.37], [0.06, 1.01, 25.45], [2.9, 1.18, 25.24], [3.06, 6.31, 26.74], [5.74, 4.17, 26.8], [1.56, 0.91, 26.58], [4.33, 0.96, 26.53], [4.28, 2.86, 26.67], [4.56, 7.49, 26.62], [1.58, 3.12, 26.74], [1.46, 7.36, 26.63], [2.89, 1.08, 27.92], [2.97, 3.36, 28.03], [4.08, 5.05, 27.94], [2.83, 2.72, 40.61], [1.36, 1.05, 40.47], [1.36, 3.33, 40.08], [1.37, 4.41, 38.71], [2.83, 2.63, 38.37], [1.36, 0.8, 38.05], [1.36, 1.9, 36.71], [1.36, 4.25, 36.37], [2.83, 2.44, 36.03], [2.83, 3.51, 34.67], [1.36, 1.73, 34.33], [1.37, 4.08, 34.01], [2.84, 1.04, 32.69], [2.85, 3.37, 32.26], [1.35, 1.55, 32.01], [1.34, 2.63, 30.66], [2.84, 0.69, 29.65], [2.8, 3.19, 30.06], [4.3, 6.88, 40.61], [2.83, 5.21, 40.47], [2.83, 7.49, 40.08], [2.84, 0.25, 38.71], [4.3, 6.8, 38.37], [2.84, 4.96, 38.05], [2.83, 6.06, 36.71], [2.83, 0.09, 36.37], [4.3, 6.6, 36.03], [4.3, 7.67, 34.67], [2.84, 5.88, 34.33], [2.84, 8.24, 34.01], [4.31, 5.18, 32.68], [4.3, 7.53, 32.32], [2.85, 5.72, 31.99], [2.85, 6.85, 30.59], [4.52, 5.14, 29.67], [4.34, 7.48, 30.11], [5.77, 2.72, 40.61], [4.3, 1.05, 40.47], [4.3, 3.33, 40.08], [4.31, 4.41, 38.71], [5.78, 2.63, 38.37], [4.31, 0.8, 38.05], [4.31, 1.9, 36.71], [4.3, 4.25, 36.37], [5.78, 2.44, 36.03], [5.78, 3.51, 34.67], [4.3, 1.73, 34.33], [4.3, 4.09, 34.03], [5.77, 1.05, 32.71], [5.76, 3.37, 32.3], [4.3, 1.58, 31.99], [4.31, 2.7, 30.62], [5.78, 0.82, 30.13], [5.79, 3.27, 30.04], [1.36, 6.88, 40.61], [5.77, 5.21, 40.47], [5.77, 7.49, 40.08], [5.78, 0.25, 38.71], [1.36, 6.8, 38.37], [5.78, 4.96, 38.05], [5.78, 6.06, 36.71], [5.78, 0.09, 36.37], [1.36, 6.6, 36.03], [1.36, 7.67, 34.67], [5.77, 5.88, 34.33], [5.77, 8.25, 34.01], [1.38, 5.18, 32.67], [1.39, 7.54, 32.33], [5.78, 5.71, 32.01], [5.79, 6.85, 30.66], [1.37, 4.96, 30.26], [1.36, 7.47, 30.09]], "largest_force_eV_per_A": 0.042}, "notes_on_the_results": {"warnings": ["ZnGa₂O₄'s bare levels, and so the dipole, are those of its partly filled plane, and may be far from a real surface's. So may the line-up, where the crystals hardly bond.", "The joined cell has rearranged, moving an atom of O in ZnGa₂O₄ by 1.2 Å, and another search could end elsewhere."]}, "run_times": ["structure search with the learned potential PET-MAD and D3 (170 atoms): 392 s on 16 vCPUs (AMD EPYC).", "r²SCAN+rVV10 potentials and edges of a bulk crystal in our DFT code (14 atoms): 4 s on 16 vCPUs (AMD EPYC).", "HSE06 band edges of a bulk crystal in our DFT code (14 atoms): 18 s on 16 vCPUs (Intel Xeon).", "r²SCAN+rVV10 relaxation of a slab in our DFT code, 3 runs (72 to 170 atoms): 61 to 921 s each on 16 vCPUs (AMD EPYC, Intel Xeon).", "r²SCAN+rVV10 single point of a slab in our DFT code, 3 runs (72 to 170 atoms): 36 to 508 s each on 16 vCPUs (Intel Xeon)."]}